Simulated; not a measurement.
{"property": "local vibrational modes of a defect", "host": "zinc-blende ZnS", "formula": "ZnS", "defect": "Cl on a site of S paired with an interstitial H", "symbol": "Cl_S–H_i", "charge": "0", "space_group_of_the_host": "F-43m", "series": ["Local modes of an interstitial H paired with another defect, in zinc-blende ZnS", "Local modes of Cl_S–H_i in zinc-blende ZnS, by charge", "Local modes of Cl_S–H_i(0) across hosts"], "method": "Every value is calculated by DFT, and not measured, in the plane-wave PAW program VASP 6.6.1, and is in the meta-GGA r²SCAN unless it's under another method's name. The cell has 64 sites, on the lattice of r²SCAN in our DFT code, with a shifted 2×2×2 k-mesh, a cutoff of 500 eV and the PAW files Cl_GW, H_GW, S_GW and Zn_GW. Each run began with a rough one in PBEsol. The form and spin that it starts from were the lowest at this charge in HSE06, in a search of many sites, shapes and spins in our DFT code, on an earlier build, in which this charge is stable for some Fermi levels. That leaves out states whose carrier spreads into the host's bands. Such a search misses a lower form in about 4% of cases. r²SCAN relaxed that start, and moved each light atom (H#2 and Cl#1) by ±0.02 Å along three axes. The other force constants began as the perfect supercell's in r²SCAN, with guessed springs for new bonds. Those that a local mode needs were then calculated, by further moves along it, until at least 95% of it lay along calculated moves. That analysis is by our own code. To compare methods, r²SCAN, the screened hybrid HSE06 and the GGAs PBEsol and RPBE were each set to relax the defect in a cell of 64 sites with one k-point, and to move it there along the highest of those modes, up to three (only the highest of a degenerate set), allowing for a small change in their shape. All keep that one lattice. Each method's own would change its values. A stretch's anharmonic levels solve Schrödinger's equation on r²SCAN's curve along that mode alone. That leaves out its coupling to bends, rotation and the neighbours' own motion, which matters most for H between two atoms or in a strong hydrogen bond. There is no dispersion term, spin–orbit coupling, temperature or zero-point expansion of the lattice.", "lab_check": "For modes of H, r²SCAN passed a check against 43 measured lines, mostly stretches, in Si, Ge, III–V and II–VI compounds and oxides. Taking the anharmonic fundamental where one is given, it was 3.3% off on average and 12% at worst, and its changes between defects in one host were 15% off, with the right sign in all 61 that were over 3%. Ten of those stretches have only a harmonic value, which was 5% too high on average. With the same anharmonic shifts, HSE06 was about 4% off (mostly too high), PBEsol 6% (mostly too low) and RPBE 3%. For modes of heavier atoms, r²SCAN passed a check against 45 measured lines in semiconductors, with none in an oxide. It found no mode for one. Its harmonic values of the rest were 2.0% off on average and 9% at worst, and its changes between defects in one host were 8% off, with the right sign in 269 of the 270 that were over 3%. HSE06 was about 2% off, and PBEsol and RPBE 3 to 4% too low. Over both H and heavier atoms, 45 isotope shifts were 4.6% off. Most of the measured lines were read in abstracts, reviews and tables, and no mode in a gap of the host's bands was among them.", "known_error": "No larger cell was tried in this host. In silicon, a cell of this size with this k-mesh mostly gave wavenumbers up to 3% lower than one of 216 sites, and another structure for H beside Pt or Ag. Harder PAW files at 950 eV changed 115 defects' modes by 0.5% on average and 7% at most. Moving every atom changed three defects' by at most 0.2%. A mode near a band's edge can count as local in one cell and not in another, and one can be missed if it's weakly localised, above all in a gap, or if it lies mostly on a displaced neighbour. Under 1,000 cm⁻¹ HSE06's values, which come from its forces, are now and then rough. ", "definitions": "A local mode here lies outside the perfect crystal's phonon bands (over 1% above their top, or in a gap and 2.5% clear of them), and has at least 30% of its kinetic energy on the light atoms and their neighbours. The defect's other atoms may have modes of their own, which are given apart, and only where they were calculated and lie over 2% above the bands. The point group is that of the atoms within about 3 Å of the defect, to 0.05 Å. Modes that it makes degenerate are given as one, at their mean, since the cell's shape and its k-points can split them, and can lower the point group too. Wavenumbers are harmonic unless they're called anharmonic, and are for each element's commonest isotope. Whether a mode shows in infrared absorption or Raman scattering isn't calculated. A light atom's force constants and own wavenumbers are with every other atom held, along its three principal axes, and aren't lines of a spectrum. Its quartiles are those of the wavenumbers among which its kinetic energy along that axis is shared once all atoms move. Inside the host's bands these are rough, since they rest mostly on the perfect crystal's force constants, and are no sharp lines. A small v is a vacancy.", "structure_in_r²SCAN": {"shape": "One Cl lies 0.60 Å from a 4-fold site of S, with 4 Zn at 2.36 to 2.77 Å and 1 H at 2.58 Å. One H lies between the sites, with 2 Zn at 1.70 Å. Those two atoms are 2.58 Å apart.", "point_group": "C2v", "atoms_Å": {"Cl#1": "0.000 0.000 0.000", "H#2": "0.001 -2.580 0.001", "Zn#3": "1.172 -2.214 1.172", "Zn#4": "-1.170 -2.212 -1.170", "Zn#5": "-1.507 1.006 1.508", "Zn#6": "1.508 1.006 -1.507"}, "largest_force_left_eV/Å": 0.003}, "electrons_in_r²SCAN": {"net_spin_μB": 0, "least_gap_within_one_spin_at_the_k_point_eV": 3.24, "energies_of_other_net_spins_above_it_unrelaxed_with_64_sites_and_one_k_point_eV": {"2 μB": 3.34}}, "top_of_the_host's_phonon_bands_in_r²SCAN": "352 cm⁻¹, from the force constants of a perfect cell of 216 sites. Those lack the long-range field of the longest longitudinal optical waves, which may lie higher, or in a gap. Without that field a gap among the optical bands can also close, and a mode in it then isn't listed.", "local_modes": [{"r²SCAN_wavenumber_cm⁻¹": 1639, "degeneracy": 1, "lies": "366% above the host's phonon bands", "motion": "H#2 moves to and fro between Zn#3 and Zn#4, lengthening one distance as it shortens the other: an asymmetric stretch.", "shares_of_its_kinetic_energy": {"H#2": 0.99}, "moves_for_a_longest_of_1": {"H#2": "0.71 0.00 0.71"}, "changes_of_bonds_with_those_moves": {"H#2–Zn#3": -0.98, "H#2–Zn#4": 0.98}, "direction_of_H#2's_move": "0° from a ⟨110⟩ direction", "isotopes_in_r²SCAN": [{"change": "D in place of H at H#2", "wavenumber_cm⁻¹": 1164, "shift_cm⁻¹": -475.2, "ratio_of_H's_to_D's": 1.408}], "anharmonic_in_r²SCAN": {"fundamental_cm⁻¹": "not given, as the stretch pulls on the neighbours too hard for one coordinate to describe it, which makes its harmonic value rough too", "change_in_Zn#3–H#2_in_Å_and_energy_in_eV": ["-0.356 0.841", "-0.178 0.176", "0.000 0.000", "0.178 0.176", "0.356 0.841"]}, "by_method_with_64_sites_and_one_k_point_cm⁻¹": {"r²SCAN": 1639, "HSE06": 1649, "PBEsol": 1568, "RPBE": 1618}, "methods'_range_as_%_of_their_mean": 5.0}, {"r²SCAN_wavenumber_cm⁻¹": 882, "degeneracy": 1, "lies": "151% above the host's phonon bands", "motion": "H#2 moves across its bonds to Zn#3 and Zn#4: a bend, or wag.", "shares_of_its_kinetic_energy": {"H#2": 0.97, "Cl#1": 0.02}, "moves_for_a_longest_of_1": {"H#2": "0.00 -1.00 0.00"}, "changes_of_bonds_with_those_moves": {"H#2–Zn#3": 0.22, "H#2–Zn#4": 0.22, "Cl#1–H#2": 1.03}, "direction_of_H#2's_move": "0° from a ⟨100⟩ direction", "isotopes_in_r²SCAN": [{"change": "D in place of H at H#2", "wavenumber_cm⁻¹": 634, "shift_cm⁻¹": -248.2, "ratio_of_H's_to_D's": 1.392}, {"change": "³⁷Cl in place of ³⁵Cl at Cl#1", "wavenumber_cm⁻¹": 881, "shift_cm⁻¹": -0.5}], "by_method_with_64_sites_and_one_k_point_cm⁻¹": {"r²SCAN": 880, "HSE06": 866, "PBEsol": 823, "RPBE": 849}, "methods'_range_as_%_of_their_mean": 6.7}, {"r²SCAN_wavenumber_cm⁻¹": 704, "degeneracy": 1, "lies": "100% above the host's phonon bands", "motion": "H#2 moves across its bonds to Zn#3 and Zn#4: a bend, or wag.", "shares_of_its_kinetic_energy": {"H#2": 0.96}, "moves_for_a_longest_of_1": {"H#2": "0.71 0.00 -0.71"}, "direction_of_H#2's_move": "0° from a ⟨110⟩ direction", "isotopes_in_r²SCAN": [{"change": "D in place of H at H#2", "wavenumber_cm⁻¹": 511, "shift_cm⁻¹": -192.5, "ratio_of_H's_to_D's": 1.376}], "by_method_with_64_sites_and_one_k_point_cm⁻¹": {"r²SCAN": 696, "HSE06": 679, "PBEsol": 641, "RPBE": 653}, "methods'_range_as_%_of_their_mean": 8.3}, {"r²SCAN_wavenumber_cm⁻¹": 244, "degeneracy": 1, "lies": "in the gap between the host's phonon bands, from 219 to 274 cm⁻¹", "shares_of_its_kinetic_energy": {"Cl#1": 0.63, "Zn#5": 0.09, "Zn#6": 0.09}, "moves_for_a_longest_of_1": {"Cl#1": "0.71 0.00 -0.71", "H#2": "-0.25 0.00 0.26", "Zn#5": "-0.17 0.15 0.17", "Zn#6": "-0.17 -0.14 0.17"}, "changes_of_bonds_with_those_moves": {"Cl#1–Zn#5": 1.19, "Cl#1–Zn#6": -1.18}, "direction_of_Cl#1's_move": "0° from a ⟨110⟩ direction", "isotopes_in_r²SCAN": [{"change": "³⁷Cl in place of ³⁵Cl at Cl#1", "wavenumber_cm⁻¹": 240, "shift_cm⁻¹": -4.3}]}], "light_atoms_in_r²SCAN": [{"atom": "H#2", "neighbours_Å": {"Zn#3": 1.696, "Zn#4": 1.696}, "angle_between_them_°": 155, "principal_axes": [{"axis": "-0.71 0.00 -0.71", "force_constant_eV/Å²": 9.88, "own_wavenumber_cm⁻¹": 1633, "quartiles_cm⁻¹": [1640, 1640, 1640]}, {"axis": "0.00 1.00 0.00", "force_constant_eV/Å²": 2.8, "own_wavenumber_cm⁻¹": 869, "quartiles_cm⁻¹": [880, 880, 880]}, {"axis": "0.71 0.00 -0.71", "force_constant_eV/Å²": 1.77, "own_wavenumber_cm⁻¹": 691, "quartiles_cm⁻¹": [700, 700, 700]}], "harmonic_zero_point_energy_saved_by_D_meV": 57}, {"atom": "Cl#1", "neighbours_Å": {"Zn#5": 2.357, "Zn#6": 2.357, "H#2": 2.58, "Zn#4": 2.762, "Zn#3": 2.765}, "principal_axes": [{"axis": "0.71 0.00 -0.71", "force_constant_eV/Å²": 7.41, "own_wavenumber_cm⁻¹": 240, "quartiles_cm⁻¹": [240, 240, 240]}, {"axis": "0.00 -1.00 0.00", "force_constant_eV/Å²": 5.89, "own_wavenumber_cm⁻¹": 214, "quartiles_cm⁻¹": [120, 160, 200]}, {"axis": "0.71 0.00 0.71", "force_constant_eV/Å²": 1.57, "own_wavenumber_cm⁻¹": 110, "quartiles_cm⁻¹": [80, 90, 120]}]}], "bonds_by_method_with_64_sites_and_one_k_point_Å": {"mean from H#2 to Zn#3 and Zn#4": {"r²SCAN": 1.696, "HSE06": 1.705, "PBEsol": 1.71, "RPBE": 1.705}, "mean from Cl#1 to Zn#5 and Zn#6": {"r²SCAN": 2.354, "HSE06": 2.356, "PBEsol": 2.351, "RPBE": 2.371}}, "host_crystal": {"primitive_cell_Å": ["2.6951 -2.6951 0.0000", "-2.6951 0.0000 -2.6951", "2.6951 2.6951 0.0000"], "supercell_matrices": {"64 sites": [[-2, 0, 2], [-2, 0, -2], [-2, -4, -2]]}}, "run_times": ["r²SCAN relaxation, force constants and local modes, in VASP, in the small cell, on a 2×2×2 k-mesh (65 atoms): 4,356 s on 32 vCPUs (Intel Xeon).", "r²SCAN relaxation and displacements, in VASP, in the small cell (65 atoms): 1,076 s on 16 vCPUs (AMD EPYC).", "HSE06 relaxation and displacements, in VASP, in the small cell (65 atoms): 1,426 s on 32 vCPUs (Intel Xeon).", "PBEsol relaxation and displacements, in VASP, in the small cell (65 atoms): 489 s on 16 vCPUs (AMD EPYC).", "RPBE relaxation and displacements, in VASP, in the small cell (65 atoms): 366 s on 16 vCPUs (AMD EPYC).", "r²SCAN single point at another spin, in VASP, in the small cell (65 atoms): 206 s on 16 vCPUs (AMD EPYC)."]}